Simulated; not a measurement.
{"material": "Fm-3m K₂Pt(110) on C2/c Y₂MoO₆(010)", "family": "junctions of semiconductors and insulators", "design": {"substrate": "Y2MoO6", "film": "K2Pt", "fit": 1}, "method": "One abrupt interface between two stoichiometric slabs in vacuum, at 0 K, with the film strained to the substrate. Indices are on the axes of each space group's standard setting. Each crystal was relaxed beforehand in r²SCAN+rVV10 in VASP. The learned potential PET-MAD ranked its faces and endings, and with D3 chose the arrangement, and but for magnetic metals and some other magnets set the film's thinning and inner displacements and each slab's far face, which DFT holds as they are. r²SCAN+rVV10 in our DFT code (PAW, 480 eV, dipole correction) relaxed up to 6 Å on each side of the interface, and the same atoms of each slab alone, for up to three pairs of endings. The values are those of the pair with the highest work of separation less the cost of its two cuts, which is the potential's less what the bare slabs gain in DFT. Band edges are those of the unstrained bulk crystals in HSE06, plus any spin–orbit shift from r²SCAN in VASP, lined up by the atoms' potentials in each slab's middle, and followed to the interface along any field there.", "check_against_measurements": {"summary": "The valence offsets were compared with published measurements on 103 pairs, whatever face was measured, and the conduction offsets on 40, many of them derived from measured gaps. They were 0.91 and 0.93 eV off (root mean square). Half of the valence offsets were within 0.38 eV, but 19 missed by over 1 eV, and the worst by 3.9 eV. Sorted afterwards, those with a face that is said to be made neutral by a partly filled plane, or with a warning of a field, did no better than predicting no change, and those with a gap of over 6 eV were about 1.2 eV off. The work and the dipole are unchecked. About a fifth of the library was added after this comparison: most of its magnets, ordered alloys and semimetals, every crystal of over 24 atoms, and those with Pr, Nd or a noble gas.", "properties": {"valence offset": {"bar": "missed, with a mean error in a change of 0.92 eV, against a bar of 0.35 and 1.76 for predicting no change", "least_change_taken_as_resolved": "0.95 eV"}, "conduction offset": {"bar": "missed, with a mean error in a change of 0.70 eV, against a bar of 0.35 and 1.42 for predicting no change", "least_change_taken_as_resolved": "0.95 eV"}}}, "known_limit": "Our DFT code often warns that a k-mesh, which is shifted off Γ, lacks the crystal's symmetry. For 107 bulk crystals with that warning, the HSE06 gaps were within 0.1 eV of VASP's. Its effect on the slabs is untested.", "warnings": ["Only those faces of Y₂MoO₆ that have small cells were tried, so it may have one of lower energy.", "Nothing tests how far the two crystals would react in time, or whether this interface could be grown. Other faces, endings or oxygen contents can give very different values."], "substrate": {"formula": "Y2MoO6", "space_group": "C2/c", "lattice_lengths_A": [16.307, 10.98, 5.335], "face": "(010)", "cells_in_the_ending": 1, "outer_planes_before_relaxing": "O₄, O₂ at 0.4 Å, Y₃ at 1.0 Å, YMo₂ at 1.3 Å", "on_the_relaxed_bare_face": "each element's outermost atom lies at a depth of 0.0 Å for O, 0.9 Å for Y and 1.1 Å for Mo", "hse06_gap_eV": 3.33, "r2scan_rvv10_gap_without_spin_orbit_coupling_eV": 2.3, "spin_orbit_coupling_included": true, "bare_ionisation_energy_eV": 7.83, "bare_electron_affinity_eV": 4.5}, "film": {"formula": "K2Pt", "space_group": "Fm-3m", "lattice_lengths_A": [7.495, 7.495, 7.495], "face": "(110)", "cells_in_the_ending": 1, "outer_planes_before_relaxing": "K₂Pt, K₂Pt at 2.6 Å", "on_the_relaxed_bare_face": "each element's outermost atom lies at a depth of 0.0 Å for K and 0.2 Å for Pt", "note": "The lattice lengths are the unstrained crystal's, and the bare levels the strained film's.", "hse06_gap_eV": 1.82, "r2scan_rvv10_gap_without_spin_orbit_coupling_eV": 1.55, "spin_orbit_coupling_included": true, "bare_ionisation_energy_eV": 3.6, "bare_electron_affinity_eV": 1.77}, "fit": "2 cells of K₂Pt(110) on 1 of Y₂MoO₆(010), with [1-10] along [001], in 82.6 Å² and 198 atoms; the film is strained by +3.5% and +0.5% in the plane and −1.7% along its normal", "values": {"valence_offset_eV": 2.3, "conduction_offset_eV": 0.79, "work_of_separation_J_per_m2": 0.76, "shortest_distance_across_A": 2.52, "interface_dipole_eV": -1.94, "alignment": "staggered (type II), with the lower conduction edge in Y₂MoO₆ and the higher valence edge in K₂Pt"}, "standard_errors": {}, "definitions": {"valence_offset_eV": "The film's valence edge less the substrate's.", "conduction_offset_eV": "The film's conduction edge less the substrate's.", "work_of_separation_J_per_m2": "The energy to part the interface into two relaxed slabs, with the film still strained.", "shortest_distance_across_A": "The shortest distance between an atom of the substrate and one of the film.", "interface_dipole_eV": "How far joining raises the film's levels against the substrate's, from where a common vacuum level puts them."}, "search": ["the learned potential PET-MAD, with D3's dispersion, relaxed 32 placings of 2 pairs of endings, and has a work of separation of 0.90 J/m² for this one", "Y₂MoO₆ ends, before relaxing and in one cell of its face, in O₄, O₂ at 0.4 Å, Y₃ at 1.0 Å, YMo₂ at 1.3 Å", "K₂Pt ends, before relaxing and in one cell of its face, in K₂Pt, K₂Pt at 2.6 Å"], "other_endings": ["in the same DFT with Y₂MoO₆ ending in O, O₃ at 0.5 Å, O₂ at 0.8 Å, Y₃ at 1.4 Å (the cut goes through a plane of O₄, and leaves it partly filled, with O), which ranks 0.03 J/m² behind: valence offset +1.43 eV, conduction offset −0.08 eV, dipole −2.77 eV and work of separation 0.84 J/m², with a bare ionisation energy of 7.79 eV for Y₂MoO₆ and Pt–O nearest across (its joined cell's furthest atom, of Pt, moved 0.92 Å; less sure, for next to no gap in the joined cell)"], "bonding": "shortest distance across 2.52 Å (K–O, the film's atom first); contacts within 1.17 times their covalent radii and 0.7 Å of both atoms' shortest: K–O 7.3 per nm² at 2.52–2.81 Å, Pt–Y 2.4 per nm² at 2.93–2.94 Å", "structure": {"cell_A": [[5.335, 0.0, 0.0], [0.23, 15.488, 0.0], [0.0, 0.0, 57.6]], "symbols": "O O O O O O Y Y Y Y Mo Mo O O O O O O O O O O O O Mo Mo Y Y Y Y O O O O O O O O O O O O Y Y Y Y Mo Mo O O O O O O O O O O O O Mo Mo Y Y Y Y O O O O O O O O O O O O Y Y Y Y Mo Mo O O O O O O O O O O O O Mo Mo Y Y Y Y O O O O O O O O O O O O Y Y Y Y Mo Mo O O O O O O O O O O O O Mo Mo Y Y Y Y O O O O O O K K Pt K K Pt K K Pt K K Pt K K Pt K K Pt K K Pt K K Pt K K Pt K K Pt K K Pt K K Pt K K Pt K K Pt K K Pt K K Pt K K Pt K K Pt", "substrate_atoms": 144, "positions_from_the_learned_potential_A": [[0.23, 14.11, 6.71], [2.66, 1.37, 6.7], [5.15, 9.16, 6.71], [3.1, 6.32, 6.71], [3.21, 11.26, 6.94], [5.03, 4.22, 6.93], [4.23, 15.49, 7.61], [1.49, 12.91, 7.75], [1.41, 2.58, 7.75], [1.46, 7.74, 7.98], [4.26, 10.17, 7.84], [3.98, 5.31, 7.84], [5.41, 11.38, 8.61], [2.84, 4.1, 8.61], [2.96, 9.25, 8.73], [5.3, 6.22, 8.72], [2.81, 14.32, 8.86], [0.09, 1.17, 8.85], [0.22, 8.9, 9.33], [2.7, 6.58, 9.32], [5.41, 13.87, 9.51], [2.83, 1.61, 9.51], [2.73, 11.93, 9.67], [0.17, 3.56, 9.67], [4.0, 13.05, 10.32], [4.24, 2.44, 10.32], [1.33, 0.0, 10.36], [1.27, 10.33, 10.62], [1.63, 5.15, 10.62], [4.12, 7.74, 10.67], [4.82, 11.84, 11.34], [3.41, 3.65, 11.34], [3.35, 14.25, 11.48], [4.88, 1.24, 11.47], [2.74, 9.17, 11.67], [0.16, 6.32, 11.67], [2.83, 6.32, 12.09], [5.4, 9.16, 12.09], [2.19, 1.24, 12.23], [0.7, 14.25, 12.23], [0.74, 3.65, 12.45], [2.16, 11.84, 12.45], [1.45, 7.74, 13.07], [4.28, 5.13, 13.17], [3.95, 10.36, 13.17], [4.0, 0.0, 13.38], [1.55, 2.39, 13.45], [1.34, 13.1, 13.45], [2.78, 3.55, 14.14], [5.45, 11.94, 14.14], [0.15, 1.64, 14.31], [2.74, 13.85, 14.31], [5.38, 6.61, 14.48], [2.85, 8.87, 14.48], [2.73, 1.13, 14.79], [5.5, 14.36, 14.79], [2.63, 6.11, 14.96], [0.27, 9.38, 14.96], [5.34, 4.19, 15.13], [2.89, 11.29, 15.13], [1.23, 5.36, 15.83], [1.67, 10.13, 15.83], [4.12, 7.74, 15.9], [3.83, 2.61, 16.11], [4.4, 12.88, 16.11], [1.33, 0.0, 16.2], [2.04, 4.1, 16.82], [0.85, 11.39, 16.82], [0.59, 6.51, 17.04], [2.31, 8.98, 17.04], [5.29, 1.42, 17.18], [2.95, 14.07, 17.18], [0.28, 14.07, 17.58], [2.62, 1.42, 17.58], [4.98, 8.98, 17.72], [3.26, 6.51, 17.72], [3.52, 11.39, 17.94], [4.71, 4.1, 17.94], [4.0, 0.0, 18.56], [1.73, 12.88, 18.66], [1.17, 2.61, 18.66], [1.45, 7.74, 18.87], [4.33, 10.13, 18.94], [3.9, 5.36, 18.94], [0.23, 11.29, 19.63], [2.67, 4.19, 19.63], [2.94, 9.38, 19.8], [5.3, 6.11, 19.8], [2.83, 14.36, 19.98], [0.07, 1.13, 19.98], [0.18, 8.87, 20.28], [2.72, 6.61, 20.28], [5.41, 13.85, 20.45], [2.82, 1.64, 20.45], [2.78, 11.94, 20.62], [0.11, 3.55, 20.62], [4.01, 13.1, 21.32], [4.22, 2.39, 21.32], [1.33, 0.0, 21.39], [1.28, 10.36, 21.6], [1.61, 5.13, 21.6], [4.12, 7.74, 21.69], [4.83, 11.84, 22.31], [3.4, 3.65, 22.31], [3.37, 14.25, 22.53], [4.86, 1.24, 22.53], [2.73, 9.16, 22.67], [0.16, 6.32, 22.67], [2.83, 6.31, 23.11], [5.4, 9.17, 23.11], [2.25, 1.24, 23.32], [0.65, 14.24, 23.32], [0.73, 3.64, 23.43], [2.16, 11.85, 23.43], [1.44, 7.74, 24.03], [4.29, 5.09, 24.09], [3.94, 10.39, 24.1], [4.0, 0.0, 24.39], [1.59, 2.46, 24.46], [1.31, 13.03, 24.46], [2.76, 3.63, 25.18], [5.47, 11.85, 25.18], [0.24, 1.58, 25.29], [2.67, 13.91, 25.29], [5.36, 6.55, 25.42], [2.83, 8.95, 25.42], [2.87, 1.23, 25.95], [5.37, 14.26, 25.95], [2.59, 6.26, 26.05], [0.27, 9.25, 26.04], [5.38, 4.12, 26.14], [2.83, 11.38, 26.15], [1.18, 5.4, 26.83], [1.68, 10.1, 26.82], [4.1, 7.75, 26.72], [4.11, 2.61, 27.21], [4.13, 12.87, 27.2], [1.57, 15.48, 26.94], [2.11, 4.3, 27.86], [0.76, 11.22, 27.85], [0.36, 6.47, 28.02], [2.5, 9.04, 28.01], [0.1, 1.29, 28.1], [2.81, 14.2, 28.11], [1.49, 9.82, 50.89], [1.4, 5.67, 50.9], [4.16, 11.61, 50.71], [4.09, 5.84, 48.27], [4.13, 9.65, 48.26], [1.44, 7.74, 48.39], [1.48, 9.69, 45.71], [1.41, 5.79, 45.71], [4.17, 11.61, 45.71], [4.09, 5.82, 43.11], [4.14, 9.66, 43.11], [1.45, 7.74, 43.11], [1.48, 9.69, 40.5], [1.41, 5.79, 40.5], [4.17, 11.61, 40.5], [4.09, 5.82, 37.9], [4.14, 9.66, 37.9], [1.45, 7.74, 37.9], [1.48, 9.69, 35.29], [1.41, 5.79, 35.29], [4.17, 11.61, 35.29], [4.12, 5.8, 32.65], [4.11, 9.68, 32.67], [1.44, 7.74, 32.72], [1.39, 9.9, 30.19], [1.5, 5.59, 30.18], [4.12, 11.74, 30.2], [1.38, 2.08, 50.89], [1.52, 13.41, 50.9], [4.05, 3.87, 50.71], [4.2, 13.58, 48.27], [4.02, 1.9, 48.26], [1.55, 15.48, 48.39], [1.36, 1.95, 45.71], [1.53, 13.54, 45.71], [4.06, 3.87, 45.71], [4.2, 13.56, 43.11], [4.02, 1.92, 43.11], [1.56, 15.49, 43.11], [1.36, 1.95, 40.5], [1.53, 13.54, 40.5], [4.06, 3.87, 40.5], [4.2, 13.56, 37.9], [4.02, 1.92, 37.9], [1.56, 15.49, 37.9], [1.36, 1.95, 35.29], [1.53, 13.54, 35.29], [4.06, 3.87, 35.29], [4.2, 13.63, 32.67], [4.03, 1.86, 32.68], [1.55, 15.49, 32.81], [1.39, 1.98, 30.12], [1.51, 13.49, 30.12], [4.1, 3.74, 30.18]], "relaxed_positions_A": [[0.23, 14.11, 6.71], [2.66, 1.37, 6.7], [5.15, 9.16, 6.71], [3.1, 6.32, 6.71], [3.21, 11.26, 6.94], [5.03, 4.22, 6.93], [4.23, 15.49, 7.61], [1.49, 12.91, 7.75], [1.41, 2.58, 7.75], [1.46, 7.74, 7.98], [4.26, 10.17, 7.84], [3.98, 5.31, 7.84], [5.41, 11.38, 8.61], [2.84, 4.1, 8.61], [2.96, 9.25, 8.73], [5.3, 6.22, 8.72], [2.81, 14.32, 8.86], [0.09, 1.17, 8.85], [0.22, 8.9, 9.33], [2.7, 6.58, 9.32], [5.41, 13.87, 9.51], [2.83, 1.61, 9.51], [2.73, 11.93, 9.67], [0.17, 3.56, 9.67], [4.0, 13.05, 10.32], [4.24, 2.44, 10.32], [1.33, 0.0, 10.36], [1.27, 10.33, 10.62], [1.63, 5.15, 10.62], [4.12, 7.74, 10.67], [4.82, 11.84, 11.34], [3.41, 3.65, 11.34], [3.35, 14.25, 11.48], [4.88, 1.24, 11.47], [2.74, 9.17, 11.67], [0.16, 6.32, 11.67], [2.83, 6.32, 12.09], [5.4, 9.16, 12.09], [2.19, 1.24, 12.23], [0.7, 14.25, 12.23], [0.74, 3.65, 12.45], [2.16, 11.84, 12.45], [1.45, 7.74, 13.07], [4.28, 5.13, 13.17], [3.95, 10.36, 13.17], [4.0, 0.0, 13.38], [1.55, 2.39, 13.45], [1.34, 13.1, 13.45], [2.78, 3.55, 14.14], [5.45, 11.94, 14.14], [0.15, 1.64, 14.31], [2.74, 13.85, 14.31], [5.38, 6.61, 14.48], [2.85, 8.87, 14.48], [2.73, 1.13, 14.79], [5.5, 14.36, 14.79], [2.63, 6.11, 14.96], [0.27, 9.38, 14.96], [5.34, 4.19, 15.13], [2.89, 11.29, 15.13], [1.23, 5.36, 15.83], [1.67, 10.13, 15.83], [4.12, 7.74, 15.9], [3.83, 2.61, 16.11], [4.4, 12.88, 16.11], [1.33, 0.0, 16.2], [2.04, 4.1, 16.82], [0.85, 11.39, 16.82], [0.59, 6.51, 17.04], [2.31, 8.98, 17.04], [5.29, 1.42, 17.18], [2.95, 14.07, 17.18], [0.28, 14.07, 17.58], [2.62, 1.42, 17.58], [4.98, 8.98, 17.72], [3.26, 6.51, 17.72], [3.52, 11.39, 17.94], [4.71, 4.1, 17.94], [4.0, 0.0, 18.56], [1.73, 12.88, 18.66], [1.17, 2.61, 18.66], [1.45, 7.74, 18.87], [4.33, 10.13, 18.94], [3.9, 5.36, 18.94], [0.23, 11.29, 19.63], [2.67, 4.19, 19.63], [2.94, 9.38, 19.8], [5.3, 6.11, 19.8], [2.83, 14.36, 19.98], [0.07, 1.13, 19.98], [0.18, 8.87, 20.28], [2.72, 6.61, 20.28], [5.41, 13.85, 20.45], [2.82, 1.64, 20.45], [2.78, 11.94, 20.62], [0.11, 3.55, 20.62], [4.01, 13.1, 21.32], [4.22, 2.39, 21.32], [1.33, 0.0, 21.39], [1.28, 10.36, 21.6], [1.61, 5.13, 21.6], [4.12, 7.74, 21.69], [4.83, 11.84, 22.31], [3.4, 3.65, 22.31], [3.37, 14.25, 22.53], [4.86, 1.24, 22.53], [2.73, 9.17, 22.65], [0.16, 6.32, 22.65], [2.83, 6.32, 23.08], [5.4, 9.17, 23.08], [2.25, 1.24, 23.29], [0.65, 14.25, 23.29], [0.75, 3.64, 23.42], [2.15, 11.85, 23.42], [1.45, 7.74, 24.05], [4.29, 5.1, 24.12], [3.94, 10.39, 24.12], [4.0, 0.0, 24.42], [1.61, 2.44, 24.45], [1.29, 13.04, 24.45], [2.78, 3.62, 25.15], [5.45, 11.87, 25.15], [0.25, 1.58, 25.27], [2.65, 13.92, 25.26], [5.36, 6.57, 25.38], [2.86, 8.92, 25.39], [2.86, 1.23, 25.91], [5.38, 14.26, 25.91], [2.59, 6.25, 26.01], [0.29, 9.25, 26.01], [5.36, 4.15, 26.12], [2.86, 11.35, 26.12], [1.18, 5.41, 26.82], [1.7, 10.09, 26.82], [4.11, 7.75, 26.74], [4.11, 2.65, 27.25], [4.13, 12.83, 27.25], [1.56, 15.49, 26.92], [2.08, 4.28, 27.83], [0.81, 11.22, 27.82], [0.38, 6.51, 27.98], [2.5, 8.99, 27.98], [0.11, 1.29, 28.06], [2.79, 14.2, 28.06], [1.49, 9.82, 50.85], [1.4, 5.67, 50.86], [4.16, 11.61, 50.67], [4.09, 5.84, 48.22], [4.13, 9.65, 48.22], [1.44, 7.74, 48.34], [1.48, 9.69, 45.67], [1.41, 5.79, 45.67], [4.17, 11.61, 45.67], [4.09, 5.82, 43.07], [4.13, 9.66, 43.07], [1.44, 7.74, 43.07], [1.48, 9.69, 40.46], [1.41, 5.79, 40.46], [4.17, 11.61, 40.46], [4.09, 5.82, 37.85], [4.13, 9.66, 37.85], [1.44, 7.74, 37.86], [1.48, 9.69, 35.25], [1.41, 5.79, 35.25], [4.17, 11.61, 35.25], [4.1, 5.8, 32.64], [4.12, 9.68, 32.65], [1.44, 7.74, 32.66], [1.46, 9.88, 30.21], [1.42, 5.6, 30.2], [4.15, 11.69, 29.96], [1.37, 2.08, 50.85], [1.52, 13.41, 50.86], [4.05, 3.87, 50.67], [4.2, 13.58, 48.22], [4.02, 1.9, 48.22], [1.55, 15.48, 48.34], [1.36, 1.95, 45.67], [1.52, 13.54, 45.67], [4.05, 3.87, 45.67], [4.2, 13.56, 43.07], [4.02, 1.92, 43.07], [1.56, 15.49, 43.07], [1.36, 1.95, 40.46], [1.52, 13.54, 40.46], [4.05, 3.87, 40.46], [4.2, 13.56, 37.85], [4.02, 1.92, 37.85], [1.56, 15.49, 37.86], [1.36, 1.95, 35.25], [1.52, 13.54, 35.25], [4.05, 3.87, 35.25], [4.21, 13.61, 32.64], [4.01, 1.87, 32.64], [1.56, 15.49, 32.74], [1.34, 1.98, 30.15], [1.55, 13.5, 30.15], [4.07, 3.79, 29.95]], "largest_force_eV_per_A": 0.053}, "run_times": ["structure search with the learned potential PET-MAD and D3 (198 atoms): 677 s on 16 vCPUs (AMD EPYC).", "r²SCAN+rVV10 potentials and edges of a bulk crystal in our DFT code, 2 runs (3 to 36 atoms): 7 to 29 s each on 16 vCPUs (AMD EPYC, Intel Xeon).", "HSE06 band edges of a bulk crystal in our DFT code (36 atoms): 14 s on 60 vCPUs (AMD EPYC).", "HSE06 band edges of a bulk crystal in our DFT code (3 atoms): 7 s on 16 vCPUs (AMD EPYC).", "r²SCAN+rVV10 relaxation of a slab in our DFT code, 5 runs (54 to 198 atoms): 114 to 1,483 s each on 16 vCPUs (AMD EPYC, Intel Xeon).", "r²SCAN+rVV10 single point of a slab in our DFT code, 5 runs (54 to 198 atoms): 34 to 310 s each on 16 vCPUs (AMD EPYC)."]}